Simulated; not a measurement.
{"formula": "NbPt4Be3", "space_group": "P4/mmm", "property": "plasma frequency and Fermi velocity", "method": {"name": "r²SCAN", "program": "The DFT code and BoltzTraP2 26.3.1", "known_error": "In our tests on 28 metals, its plasma frequencies missed the measured ones by 13% in the median and were mostly too high, most of all in the magnets Fe and FeSn, at 1.7 and 2.6 times the measured."}, "notes": ["BoltzTraP2 interpolated the bands from 3281 irreducible k-points. The sums over the Fermi surface are at 300 K, without spin–orbit coupling. The plasma frequency is Drude's, unscreened. All electrons are taken to have one mean free path λ, which isn't calculated. Correlations that make electrons heavier are left out."], "structure": {"cell": {"a": 2.798, "c": 12.767}, "sites": [["Nb", "1a", 0, 0, 0], ["Pt", "2h", 0.5, 0.5, 0.1634], ["Pt", "2h", 0.5, 0.5, 0.3886], ["Be", "1b", 0, 0, 0.5], ["Be", "2g", 0, 0, 0.2727]], "relaxed_in": "r²SCAN", "starting_structure": "a guess, made by putting other elements into another crystal's structure, and relaxing or resizing it with learned potentials"}, "values": {"plasma_frequency_eV": 5.54, "rms_fermi_velocity_1e5_m_per_s": 7.59, "resistivity_times_mean_free_path_1e-16_ohm_m2": 13.8, "lowest_plasma_frequency_eV": 4.95, "highest_plasma_frequency_eV": 5.81, "resistivity_times_mean_free_path_along_best_axis_1e-16_ohm_m2": 12.0, "resistivity_times_mean_free_path_along_worst_axis_1e-16_ohm_m2": 19.7}, "ground_state": {"method": "r²SCAN", "program": "dft", "energy_above_hull_meV_per_atom": 0, "magnetic_order": "none"}, "notes_on_the_results": {"notes": ["The plasma frequency is 5.81 eV in the ab plane and 4.95 along c, with a root mean square of 5.54. On their own k-mesh, these sums have 0.25 states per eV and atom at the Fermi level.", "The resistivity times λ is 12.0 × 10⁻¹⁶ Ω m² in the ab plane and 19.7 along c, with a harmonic mean of 13.8."]}, "run_times": {"this_property": ["r²SCAN single point with band energies, 2 runs (8 atoms, 484 k-points): 6 s (bands at 98 k-points) and 10 s (bands at 210 k-points) on 4 vCPUs (AMD EPYC).", "r²SCAN single point with band energies, 9 runs (8 atoms, 484 k-points): from 5 s (bands at 320 k-points) to 38 s (bands at 1,094 k-points) on 16 vCPUs, summing to 2.2 min.", "BoltzTraP2, band interpolation and Boltzmann transport, 4 runs (8 atoms, 10 bands): from 16 s (98 irreducible k-points) to 23 s (1,224 irreducible k-points) on 4 vCPUs, summing to 76 s.", "BoltzTraP2, band interpolation and Boltzmann transport (8 atoms, 10 bands, 3,281 irreducible k-points): 60 s on 32 vCPUs (Intel Xeon).", "Together these used 74 vCPU-minutes."]}}